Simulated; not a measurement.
{"series": "Pairs of Zn on a site of Sn with a defect on a site of Sn in rutile SnO2, at the charge +1", "what_changes": "the partner", "about": "These values are gathered from the members' own records, and the series may have further members that aren't given here. A pair of members is compared in the methods that have both. The methods disagree on it if two put it in opposite orders, each by more than any stated margin, and it's otherwise too close to tell if one is within that margin. Signs are counted likewise. A percentage is null where the mean size is within the margin. Agreement between methods doesn't show that they're right.", "quantities": [{"quantity": "the relaxation volume with the Fermi level tied to the conduction band's edge, in Å³", "methods_and_checks": ["Plane-wave PAW DFT, from supercells' stresses, with each method on its own lattice. Against measurements, and as a share of their mean size, HSE06 missed the volumes of 12 dopants in Si, Ge, GaAs and diamond by 20% on average, the pressure shifts of 16 levels in Si, Ge, GaAs and InP by 19%, and the traceless dipoles of 6 defects in Si and diamond by 26%, with every clear sign right. Most of those levels' shifts are largely the band's own. No other host was checked, and so no oxide or nitride."], "members": [{"member": "Nb on a site of Sn", "HSE06": 10.1, "DD-r²SCAN": 9.9, "HSEsol": 9.2}, {"member": "Sb on a site of Sn", "HSE06": 8.6, "DD-r²SCAN": 8.1, "HSEsol": 7.7}, {"member": "Ta on a site of Sn", "HSE06": 9.9, "DD-r²SCAN": 9.7, "HSEsol": 9.0}], "agreement": {"margin": 0.7, "all methods": {"on_each_member's_sign": {"agree": 3, "disagree": 0}, "on_each_pair's_order": {"agree": 2, "disagree": 0, "too_close_to_tell": 1}}, "DD-r²SCAN against HSE06": {"on_each_member's_sign": {"agree": 3, "disagree": 0}, "on_each_pair's_order": {"agree": 2, "disagree": 0, "too_close_to_tell": 1}, "mean_difference": -0.3, "mean_absolute_difference_as_percent_of_the_mean_size": 3.1, "mean_absolute_difference_in_changes_between_members_as_percent_of_their_mean_size": 20.0}, "HSEsol against HSE06": {"on_each_member's_sign": {"agree": 3, "disagree": 0}, "on_each_pair's_order": {"agree": 2, "disagree": 0, "too_close_to_tell": 1}, "mean_difference": -0.9, "mean_absolute_difference_as_percent_of_the_mean_size": 9.4, "mean_absolute_difference_in_changes_between_members_as_percent_of_their_mean_size": 0.0}}}]}